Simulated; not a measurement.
{"formula": "Fr2KYAt6", "space_group": "Fm-3m", "property": "relaxed structure and formation energy", "method": {"name": "r²SCAN+rVV10", "program": "our DFT code", "known_error": "On compounds with a large volume per atom in our tests, it missed measured formation enthalpies by 0.06 eV per atom and volumes by 1.7% on average."}, "notes": ["A learned potential took the relaxation's first steps, and DFT finished it. No distortion of lower symmetry was looked for, except any that an order of spins or orbitals brings, so the crystal may be unstable against one.", "The values with spin–orbit coupling rest on a further run, with no atom moved. All the others leave it out. In our tests on six compounds, our DFT code and VASP differed by 0.01 eV per atom on average in the coupling's effect on the formation energy.", "The hull is built from a list of measured and predicted phases of these elements, in the same method. Most of those were relaxed by a learned potential and then loosely by DFT, which in a few left the potential's cell as it was.", "Our list of phases has no other structure of this formula, so none was compared.", "Nearly all the compounds of At and Fr from which the hull is built are copies of like elements' compounds, so a missing competing phase is likelier than usual.", "Spin–orbit coupling, left out unless a result names it, is strong in At. In our r²SCAN tests it raised four astatides' formation energies by 0.2 eV per At atom, lowered KAtF₄'s by as much, and narrowed the astatides' gaps by up to 0.9 eV.", "Astatine and francium have no stable isotopes, so this crystal is radioactive.", "The gap in r²SCAN+rVV10 is typically 20 to 30% too narrow, by our tests.", "With spin–orbit coupling a gap in r²SCAN+rVV10 is usually too narrow, so it needn't be nearer the real one than the gap without."], "values": {"formation_energy_eV_per_atom": -1.436, "energy_above_hull_meV_per_atom": 45, "band_gap_eV": 3.2, "gap_is_direct": true, "least_direct_gap_eV": 3.2, "density_g_per_cm3": 5.76, "volume_Å3_per_atom": 52.87, "magnetic_order": "none", "formation_energy_with_spin_orbit_eV_per_atom": -1.308, "band_gap_with_spin_orbit_eV": 2.56, "least_direct_gap_with_spin_orbit_eV": 2.56, "dimensions_of_bonding": 3, "is_polar": false, "nearest_neighbours_Å": {"Y–At": 3.08, "K–At": 3.34, "Fr–At": 4.54}, "neighbours": {"Fr": "12 At at 4.54 Å [FrAt₁₂ cuboctahedron]", "K": "6 At at 3.34 Å [KAt₆ octahedron]", "Y": "6 At at 3.08 Å [YAt₆ octahedron]", "At": "1 Y at 3.08 Å, 1 K at 3.34 Å and 4 Fr at 4.54 Å"}, "lowest_mixture_of_other_formulas": [{"formula": "Fr3Y2At9", "space_group": "P6_3/mmc", "share_of_atoms": 0.467, "formation_energy_eV_per_atom": -1.464, "structure_is_by_analogy": true}, {"formula": "Fr3YAt6", "space_group": "P4_2/m", "share_of_atoms": 0.333, "formation_energy_eV_per_atom": -1.5, "structure_is_by_analogy": true}, {"formula": "KAt", "space_group": "Fm-3m", "share_of_atoms": 0.2, "formation_energy_eV_per_atom": -1.491, "structure_is_by_analogy": true}], "energy_above_that_mixture_meV_per_atom": 45}, "structure": {"cell": {"a": 12.836}, "sites": [["Fr", "8c", 0.25, 0.25, 0.25], ["K", "4a", 0, 0, 0], ["Y", "4b", 0.5, 0.5, 0.5], ["At", "24e", 0.26, 0, 0]], "relaxed_in": "r²SCAN+rVV10", "before_relaxation": {"source": "a guess, made by putting other elements into another crystal's structure, with its cell estimated from like compounds, by learned potentials and a fit to DFT's volumes", "space_group": "Fm-3m", "cell": {"a": 13.151}, "sites": [["Fr", "8c", 0.25, 0.25, 0.25], ["K", "4a", 0, 0, 0], ["Y", "4b", 0.5, 0.5, 0.5], ["At", "24e", 0.2642, 0, 0]]}}, "notes_on_the_results": {"notes": ["The formation energy is relative to bcc Fr (a calculated form, as the solid has never been made), bcc K, hcp Y (ferromagnetic in r²SCAN+rVV10, unlike the real metal; the moments lower that metal by about 40 meV per Y atom) and solid At₂ (a calculated form, as the solid has never been made).", "The relaxed crystal is itself among the listed phases, one built by analogy with a form of Cs₂KYI₆.", "No moments survive from a start with parallel spins.", "The band gap is direct, at Γ."]}, "run_times": {"relaxation_and_ground_state": ["The learned potential PET-MAD, first guess at the structure, which DFT may not use (10 atoms): 11 s on 4 vCPUs (Intel Xeon).", "Our DFT code, r²SCAN+rVV10 single point, 2 runs (10 atoms, 16 k-points): 25 s and 74 s (spin-polarised) on 4 vCPUs (Intel Xeon).", "Our DFT code, r²SCAN+rVV10 relaxation (10 atoms, 16 k-points, 15 steps): 7.2 min on 4 vCPUs (Intel Xeon).", "Our DFT code, r²SCAN+rVV10 relaxation (10 atoms, 4×4×4 k-mesh, 2 steps): 21 s on 16 vCPUs (Intel Xeon).", "Our DFT code, r²SCAN+rVV10 single point with band energies, 2 runs (10 atoms, 16 k-points): 29 s (bands at 2 k-points) and 63 s (bands at 22 k-points) on 4 vCPUs (Intel Xeon).", "Our DFT code, r²SCAN+rVV10+SOC single point with band energies, 2 runs (10 atoms, 16 k-points): 91 s (bands at 6 k-points) and 5.8 min (with a search for the band edges over many further k-points) on 16 vCPUs (Intel Xeon).", "Together these used 2.7 vCPU-hours."]}}